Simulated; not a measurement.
{"series": "Wet etching by HF₂⁻, with 3 further water molecules: Ge(GeH₃)–H, with H or OH on the centre", "what_changes": "the number of OH groups on the centre", "about": "These values are gathered from the members' own records, and the series may have further members that aren't given here. A pair of members is compared in the methods that have both. The methods disagree on it if two put it in opposite orders, each by more than any stated margin, and it's otherwise too close to tell if one is within that margin. Signs are counted likewise. A percentage is null where the mean size is within the margin. Agreement between methods doesn't show that they're right.", "quantities": [{"quantity": "the free-energy barrier at 25 °C, in kJ/mol, as the largest rise from the separate reactants, their complex or an intermediate", "methods_and_checks": ["Each cluster is a free molecule, whose name gives the bond that breaks after a dash, or as atoms 1 and 2 of its SMILES, and one step's rate isn't a film's etch rate. The functionals' values are def2-TZVPD single points by PySCF 2.15.1, in SMD water unless another continuum is named, on B3LYP-D4's structures, which a learned potential proposed, and with B3LYP-D4's vibrations. Any CCSD(T) is Psi4 1.11's DLPNO, with MP2's correction to the basis limit and ωB97M-V's solvation. The separate reactants are the cluster alone, and the etchant with its waters, each at 1 mol/L but for water, which is pure. Every method's barrier is along the path whose top is the lowest found by ωB97M-V, though it may start from a minimum beside that path, and every method's highest free energy is on that same path, which needn't be the lowest by the other methods. These calculations missed their check against measurements. ωB97M-V's barriers are 13 kJ/mol (17%) off on average for molecules in water, and order 49 of 53 clearly different pairs rightly, but its differences are about as far off as the measured ones are large. Against films' etch rates it's 27 kJ/mol (30%) off for Si, Ge and their compounds, and 44 (54%) too low for metals' oxides. It orders only 24 of 35 clear pairs of films rightly, and wrongly makes nitride faster than silica in dilute HF, and Ge slower than Si in H₂O₂."], "members": [{"member": "GeH₂(GeH₃)–H", "note": "Direct.", "ωB97M-V": 142.1, "PBE0-D3(BJ)": 137.4, "r²SCAN-D4": 126.2, "LC-ωPBE-D3(BJ)": 148.3, "ωB97M-V in C-PCM": 142.0}, {"member": "GeH(GeH₃)(OH)–H", "note": "Direct.", "ωB97M-V": 127.3, "PBE0-D3(BJ)": 122.1, "r²SCAN-D4": 105.7, "LC-ωPBE-D3(BJ)": 136.1, "ωB97M-V in C-PCM": 123.4}, {"member": "Ge(GeH₃)(OH)₂–H", "note": "Associative.", "ωB97M-V": 123.3, "PBE0-D3(BJ)": 116.3, "r²SCAN-D4": 98.1, "LC-ωPBE-D3(BJ)": 132.2, "ωB97M-V in C-PCM": 115.1}], "agreement": {"margin": 4.0, "all methods": {"on_each_member's_sign": {"agree": 3, "disagree": 0}, "on_each_pair's_order": {"agree": 2, "disagree": 0, "too_close_to_tell": 1}}, "PBE0-D3(BJ) against ωB97M-V": {"on_each_member's_sign": {"agree": 3, "disagree": 0}, "on_each_pair's_order": {"agree": 2, "disagree": 0, "too_close_to_tell": 1}, "mean_difference": -5.63, "mean_absolute_difference_as_percent_of_the_mean_size": 4.3, "mean_absolute_difference_in_changes_between_members_as_percent_of_their_mean_size": 12.2}, "r²SCAN-D4 against ωB97M-V": {"on_each_member's_sign": {"agree": 3, "disagree": 0}, "on_each_pair's_order": {"agree": 2, "disagree": 0, "too_close_to_tell": 1}, "mean_difference": -20.9, "mean_absolute_difference_as_percent_of_the_mean_size": 16.0, "mean_absolute_difference_in_changes_between_members_as_percent_of_their_mean_size": 49.5}, "LC-ωPBE-D3(BJ) against ωB97M-V": {"on_each_member's_sign": {"agree": 3, "disagree": 0}, "on_each_pair's_order": {"agree": 2, "disagree": 0, "too_close_to_tell": 1}, "mean_difference": 7.97, "mean_absolute_difference_as_percent_of_the_mean_size": 6.1, "mean_absolute_difference_in_changes_between_members_as_percent_of_their_mean_size": 14.4}, "ωB97M-V in C-PCM against ωB97M-V": {"on_each_member's_sign": {"agree": 3, "disagree": 0}, "on_each_pair's_order": {"agree": 2, "disagree": 0, "too_close_to_tell": 1}, "mean_difference": -4.07, "mean_absolute_difference_as_percent_of_the_mean_size": 3.1, "mean_absolute_difference_in_changes_between_members_as_percent_of_their_mean_size": 43.1}}}, {"quantity": "the path's highest free energy above the separate reactants at 25 °C, in kJ/mol", "methods_and_checks": ["Each cluster is a free molecule, whose name gives the bond that breaks after a dash, or as atoms 1 and 2 of its SMILES, and one step's rate isn't a film's etch rate. The functionals' values are def2-TZVPD single points by PySCF 2.15.1, in SMD water unless another continuum is named, on B3LYP-D4's structures, which a learned potential proposed, and with B3LYP-D4's vibrations. Any CCSD(T) is Psi4 1.11's DLPNO, with MP2's correction to the basis limit and ωB97M-V's solvation. The separate reactants are the cluster alone, and the etchant with its waters, each at 1 mol/L but for water, which is pure. Every method's barrier is along the path whose top is the lowest found by ωB97M-V, though it may start from a minimum beside that path, and every method's highest free energy is on that same path, which needn't be the lowest by the other methods. These calculations missed their check against measurements. ωB97M-V's barriers are 13 kJ/mol (17%) off on average for molecules in water, and order 49 of 53 clearly different pairs rightly, but its differences are about as far off as the measured ones are large. Against films' etch rates it's 27 kJ/mol (30%) off for Si, Ge and their compounds, and 44 (54%) too low for metals' oxides. It orders only 24 of 35 clear pairs of films rightly, and wrongly makes nitride faster than silica in dilute HF, and Ge slower than Si in H₂O₂."], "members": [{"member": "GeH₂(GeH₃)–H", "ωB97M-V": 142.1, "PBE0-D3(BJ)": 137.4, "r²SCAN-D4": 126.2, "LC-ωPBE-D3(BJ)": 148.3, "ωB97M-V in C-PCM": 142.0}, {"member": "GeH(GeH₃)(OH)–H", "ωB97M-V": 127.3, "PBE0-D3(BJ)": 122.1, "r²SCAN-D4": 105.7, "LC-ωPBE-D3(BJ)": 136.1, "ωB97M-V in C-PCM": 123.4}, {"member": "Ge(GeH₃)(OH)₂–H", "ωB97M-V": 123.3, "PBE0-D3(BJ)": 116.3, "r²SCAN-D4": 98.1, "LC-ωPBE-D3(BJ)": 132.2, "ωB97M-V in C-PCM": 115.1}], "agreement": {"margin": 4.0, "all methods": {"on_each_member's_sign": {"agree": 3, "disagree": 0}, "on_each_pair's_order": {"agree": 2, "disagree": 0, "too_close_to_tell": 1}}, "PBE0-D3(BJ) against ωB97M-V": {"on_each_member's_sign": {"agree": 3, "disagree": 0}, "on_each_pair's_order": {"agree": 2, "disagree": 0, "too_close_to_tell": 1}, "mean_difference": -5.63, "mean_absolute_difference_as_percent_of_the_mean_size": 4.3, "mean_absolute_difference_in_changes_between_members_as_percent_of_their_mean_size": 12.2}, "r²SCAN-D4 against ωB97M-V": {"on_each_member's_sign": {"agree": 3, "disagree": 0}, "on_each_pair's_order": {"agree": 2, "disagree": 0, "too_close_to_tell": 1}, "mean_difference": -20.9, "mean_absolute_difference_as_percent_of_the_mean_size": 16.0, "mean_absolute_difference_in_changes_between_members_as_percent_of_their_mean_size": 49.5}, "LC-ωPBE-D3(BJ) against ωB97M-V": {"on_each_member's_sign": {"agree": 3, "disagree": 0}, "on_each_pair's_order": {"agree": 2, "disagree": 0, "too_close_to_tell": 1}, "mean_difference": 7.97, "mean_absolute_difference_as_percent_of_the_mean_size": 6.1, "mean_absolute_difference_in_changes_between_members_as_percent_of_their_mean_size": 14.4}, "ωB97M-V in C-PCM against ωB97M-V": {"on_each_member's_sign": {"agree": 3, "disagree": 0}, "on_each_pair's_order": {"agree": 2, "disagree": 0, "too_close_to_tell": 1}, "mean_difference": -4.07, "mean_absolute_difference_as_percent_of_the_mean_size": 3.1, "mean_absolute_difference_in_changes_between_members_as_percent_of_their_mean_size": 43.1}}}]}